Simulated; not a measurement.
{"formula": "BaPtIn2Sn", "space_group": "I4mm", "property": "orbital make-up of the electronic states", "method": {"name": "r²SCAN, with Löwdin's projections of the states", "program": "our DFT code", "known_error": "In our tests on 61 crystals, our DFT code and VASP agreed within 0.05 eV on a centre and 1 point on a share nine times in ten, but another choice of orbitals often changes a share by 10 to 60% of itself, and typically moves a centre by 0.1 eV, or by 0.3 for an early metal's d and 0.7 for a metal's p."}, "notes": ["Our DFT code projects the states on free atoms' orbitals, made orthogonal by Löwdin's method, and our own script averages over energy, so counts and shares are approximate.", "A shell's centre is the mean energy of the middle 80% of its filled states, over all its element's atoms, and its marks are the means around their 10% and 90% points. Its count includes its share of the bonds, so a formally empty shell has one too.", "Energies are from the Fermi level, and states are counted down to −12 eV, or −17 for Ba 5p, In 5s, In 5p, Sn 5s and Sn 5p. A shell may have gaps between its marks, so its centre is a mean and needn't be a level. Weight in a distant band can pull a mark far out, and the centre too.", "Densities of states are of both spins, and are converged to about 5%, except beside narrow peaks and in dips. Those at the Fermi level are averaged over about 0.1 eV, so beside a steep edge they take in its tail.", "The rest of the states lies in shells that aren't named, such as most elements' outer s, or in no orbital, as between the atoms. Most metals' empty p shells aren't projected on, so their neighbours' counts and shares take in part of that weight.", "The empty d shell of Ba is projected on for the shares, and not for the counts.", "The d shell of Ba is wide enough to take in part of the neighbours' states, so its weight at the Fermi level can be too high.", "These states are calculated without spin–orbit coupling, which would split Ba 5p, In 5p, Pt 5d and Sn 5p."], "values": {"filled_shells": {"Ba 5p": {"electrons_per_atom": 6.0, "centre_eV": -13.7, "lower_mark_eV": -13.8, "upper_mark_eV": -13.1}, "Pt 5d": {"electrons_per_atom": 9.1, "centre_eV": -3.11, "lower_mark_eV": -4.3, "upper_mark_eV": -1.8}, "In 5s": {"electrons_per_atom": 1.3, "centre_eV": -5.41, "lower_mark_eV": -8.5, "upper_mark_eV": -1.4}, "In 5p": {"electrons_per_atom": 2.1, "centre_eV": -3.07, "lower_mark_eV": -8.0, "upper_mark_eV": -0.5}, "Sn 5s": {"electrons_per_atom": 1.5, "centre_eV": -7.18, "lower_mark_eV": -8.9, "upper_mark_eV": -2.9}, "Sn 5p": {"electrons_per_atom": 3.0, "centre_eV": -2.45, "lower_mark_eV": -6.4, "upper_mark_eV": -0.6}}, "states_at_the_fermi_level_per_eV_per_atom": 0.42, "mean_states_per_eV_per_atom_in_ranges_from_the_fermi_level": {"−1.5 to 0 eV": 0.51, "−0.3 to 0 eV": 0.43, "0 to 0.3 eV": 0.41, "0 to 1.5 eV": 0.33}, "shares_at_the_fermi_level_percent": {"In 5p": 33, "Ba 5d": 21, "Sn 5p": 19, "Pt 5d": 11, "In 5s": 8, "Sn 5s": 1, "the rest": 7}, "states_at_the_fermi_level_per_eV_per_atom_of_its_element": {"Ba 5d": 0.44, "Pt 5d": 0.23, "In 5s": 0.089, "In 5p": 0.35, "Sn 5s": 0.03, "Sn 5p": 0.4}}, "structure": {"cell": {"a": 4.816, "c": 11.679}, "sites": [["Ba", "2a", 0, 0, 0], ["Pt", "2a", 0, 0, 0.3631], ["In", "4b", 0, 0.5, 0.2563], ["Sn", "2a", 0, 0, 0.5898]], "relaxed_in": "r²SCAN", "starting_structure": "a guess, made by putting other elements into another crystal's structure, and relaxing or resizing it with learned potentials"}, "ground_state": {"method": "r²SCAN", "program": "our DFT code", "energy_above_hull_meV_per_atom": 0, "magnetic_order": "none"}, "notes_on_the_results": {"notes": ["Within 1.5 eV of the Fermi level the density of states, per eV and atom and averaged over about 0.1 eV, is highest (0.68) at −1.00 eV. Within 1.5 eV of the Fermi level it is lowest (0.20) at +1.35 eV."]}, "run_times": {"this_property": ["Our DFT code, r²SCAN single point with density of states, 2 runs (5 atoms, 8×8×8 k-mesh, 15×15×15 k-mesh for the density of states): 73 to 79 s each on 4 vCPUs (AMD EPYC).", "Of these, the runs added for the analysis of the shells (methods run: r²SCAN) used 5.3 vCPU-minutes.", "Of these, the runs added for the analysis of the Fermi level (methods run: r²SCAN) used 4.9 vCPU-minutes.", "A calculation may also rest on runs that weren't added for it."]}}